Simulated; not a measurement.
{"material": "F-43m NbFeSb(110) on P6₃/m Si₃N₄(11-20)", "family": "junctions of semiconductors and insulators", "design": {"substrate": "Si3N4", "film": "NbFeSb", "fit": 1}, "method": "One abrupt interface between two stoichiometric slabs in vacuum, at 0 K, with the film strained to the substrate. Each crystal was relaxed beforehand in r²SCAN+rVV10 in VASP. The learned potential PET-MAD ranked its faces and endings, and with D3 chose the arrangement, and but for a ferromagnet set the film's thinning and inner displacements and each slab's far face, which DFT holds as they are. r²SCAN+rVV10 in our DFT code (PAW, 480 eV, dipole correction) relaxed up to 6 Å on each side of the interface, and the same atoms of each slab alone, for up to three pairs of endings. The values are those of the pair with the highest work of separation less what its two cuts cost in the potential. Band edges are those of the unstrained bulk crystals in HSE06, plus any spin–orbit shift from r²SCAN in VASP, lined up by the atoms' potentials in each slab's middle, and followed to the interface along any field there.", "check_against_measurements": {"summary": "The valence offsets were compared with published measurements on 103 pairs, whatever face was measured, and the conduction offsets on 40, many of them derived from measured gaps. They were 0.91 and 0.93 eV off (root mean square). Half of the valence offsets were within 0.38 eV, but 19 missed by over 1 eV, and the worst by 3.9 eV. Sorted afterwards, those with a face that is said to be made neutral by a partly filled plane, or with a warning of a field, did no better than predicting no change, and those with a gap of over 6 eV were about 1.2 eV off. The work and the dipole are unchecked. About a fifth of the library was added after this comparison: most of its magnets, ordered alloys and semimetals, every crystal of over 24 atoms, and those with Pr, Nd or a noble gas.", "properties": {"valence offset": {"bar": "missed, with a mean error in a change of 0.92 eV, against a bar of 0.35 and 1.76 for predicting no change", "least_change_taken_as_resolved": "0.95 eV"}, "conduction offset": {"bar": "missed, with a mean error in a change of 0.70 eV, against a bar of 0.35 and 1.42 for predicting no change", "least_change_taken_as_resolved": "0.95 eV"}}}, "warnings": ["Nothing tests whether the two crystals would react, or whether this interface could be grown. Other faces, endings or oxygen contents can give very different values."], "caution": "Some of these results are doubtful; see the notes after them.", "substrate": {"formula": "Si3N4", "space_group": "P6_3/m", "lattice_lengths_A": [7.597, 7.597, 2.903], "face": "(11-20)", "cells_in_the_ending": 1, "outer_planes_before_relaxing": "N, Si₂N at 1.0 Å, N at 1.4 Å, SiN₂ at 2.4 Å", "hse06_gap_eV": 5.79, "spin_orbit_coupling_included": false, "bare_ionisation_energy_eV": 10.05, "bare_electron_affinity_eV": 4.26}, "film": {"formula": "NbFeSb", "space_group": "F-43m", "lattice_lengths_A": [5.91, 5.91, 5.91], "face": "(110)", "cells_in_the_ending": 1, "outer_planes_before_relaxing": "NbFeSb, NbFeSb at 2.1 Å", "hse06_gap_eV": 1.26, "spin_orbit_coupling_included": true, "bare_ionisation_energy_eV": 4.71, "bare_electron_affinity_eV": 3.46}, "fit": "3 cells of NbFeSb(110) on 2 of Si₃N₄(11-20), with [001] along [0001], in 76.4 Å² and 239 atoms; the film is strained by +5.0% and −1.8% in the plane and −1.6% along its normal", "values": {"valence_offset_eV": 1.95, "conduction_offset_eV": -2.58, "work_of_separation_J_per_m2": 2.23, "shortest_distance_across_A": 1.88, "interface_dipole_eV": -3.38, "alignment": "straddling (type I), with the lower conduction edge in NbFeSb and the higher valence edge in NbFeSb"}, "standard_errors": {"valence_offset_eV": 0.07, "conduction_offset_eV": 0.07}, "definitions": {"valence_offset_eV": "The film's valence edge less the substrate's.", "conduction_offset_eV": "The film's conduction edge less the substrate's.", "work_of_separation_J_per_m2": "The energy to part the interface into two relaxed slabs, with the film still strained.", "shortest_distance_across_A": "The shortest distance between an atom of the substrate and one of the film.", "interface_dipole_eV": "How far joining raises the film's levels against the substrate's, from where a common vacuum level puts them.", "standard_errors": "Rough allowances for tied endings, a field in a slab or charge in r²SCAN's bands. They aren't statistical, and leave out the method's own error."}, "search": ["the learned potential PET-MAD, with D3's dispersion, relaxed 32 placings of 2 pairs of endings, and has a work of separation of 2.23 J/m² for this one", "Si₃N₄ ends, before relaxing and in one cell of its face, in N, Si₂N at 1.0 Å, N at 1.4 Å, SiN₂ at 2.4 Å", "NbFeSb ends, before relaxing and in one cell of its face, in NbFeSb, NbFeSb at 2.1 Å"], "other_endings": ["in the same DFT with Si₃N₄ ending in Si₂N, N at 1.1 Å, N at 1.4 Å, SiN₂ at 2.3 Å, which ranks 0.98 J/m² behind: valence offset +0.47 eV, conduction offset −4.07 eV, dipole −1.39 eV and work of separation 1.73 J/m²"], "bonding": "shortest distance across 1.88 Å (Fe–N, the film's atom first); contacts within 1.17 times their covalent radii and 0.7 Å of both atoms' shortest: Fe–N 1.3 per nm² at 1.88 Å, Nb–N 5.2 per nm² at 2.10–2.53 Å, Sb–N 1.3 per nm² at 2.21 Å, Fe–Si 1.3 per nm² at 2.41 Å, Nb–Si 2.6 per nm² at 2.71–2.86 Å", "structure": {"cell_A": [[5.805, 0.0, 0.0], [0.0, 13.159, 0.0], [0.0, 0.0, 56.0]], "symbols": "N Si N Si N Si N N Si N N Si N Si Si N Si N N Si N N Si N N Si N Si Si N Si N N Si N N Si N N Si N Si Si N Si N N Si N N Si N N Si N Si Si N Si N N Si N N Si N Si N Si N N Si N Si N Si N N Si N N Si N Si Si N Si N N Si N N Si N N Si N Si Si N Si N N Si N N Si N N Si N Si Si N Si N N Si N N Si N N Si N Si Si N Si N N Si N N Si N Si N Si N Nb Fe Sb Nb Fe Sb Nb Fe Sb Nb Fe Sb Nb Fe Sb Nb Fe Sb Nb Fe Sb Nb Fe Sb Nb Fe Sb Nb Fe Sb Nb Fe Sb Nb Fe Sb Nb Fe Sb Nb Fe Sb Nb Fe Sb Nb Fe Sb Nb Fe Sb Nb Fe Sb Nb Fe Sb Nb Fe Sb Nb Fe Sb Nb Fe Sb Nb Fe Sb Nb Fe Sb Nb Fe Sb Nb Fe Sb Nb Fe Sb Nb Fe Sb Nb Fe Sb Nb Fe Sb Nb Fe Sb Nb Fe Sb Nb Fe Sb", "substrate_atoms": 140, "positions_from_the_learned_potential_A": [[2.18, 8.69, 7.05], [0.72, 8.3, 7.63], [0.72, 6.36, 7.91], [2.18, 5.62, 8.33], [0.72, 2.19, 8.35], [2.18, 2.52, 9.02], [2.17, 4.36, 9.39], [0.72, 8.64, 9.47], [0.73, 10.05, 10.32], [2.18, 10.93, 10.52], [2.18, 2.01, 10.78], [0.73, 7.56, 10.77], [2.18, 6.65, 10.89], [2.18, 4.88, 10.99], [0.72, 1.58, 11.58], [0.72, 12.98, 11.8], [2.18, 12.09, 11.87], [0.73, 4.54, 11.84], [0.73, 8.87, 12.06], [2.18, 9.28, 13.02], [2.18, 10.97, 13.21], [0.73, 2.19, 13.21], [0.73, 3.91, 13.42], [2.18, 4.41, 14.23], [2.18, 8.55, 14.58], [0.73, 1.15, 14.59], [2.18, 0.2, 14.62], [2.18, 11.64, 14.8], [0.73, 8.1, 15.42], [0.73, 6.38, 15.6], [2.18, 5.43, 15.63], [0.73, 11.19, 15.64], [0.73, 2.17, 15.99], [2.18, 2.67, 16.79], [2.18, 4.39, 17.01], [0.73, 8.77, 17.01], [0.73, 10.49, 17.22], [2.18, 10.99, 18.03], [2.18, 1.97, 18.38], [0.73, 7.73, 18.39], [2.18, 6.78, 18.41], [2.18, 5.06, 18.6], [0.73, 1.52, 19.21], [0.73, 12.96, 19.4], [2.18, 12.01, 19.43], [0.73, 4.61, 19.44], [0.73, 8.75, 19.78], [2.18, 9.25, 20.59], [2.18, 10.97, 20.81], [0.72, 2.16, 20.81], [0.7, 3.86, 20.98], [2.17, 4.23, 21.94], [2.18, 8.67, 22.22], [0.71, 1.1, 22.18], [2.18, 0.18, 22.2], [2.18, 11.62, 22.43], [0.72, 8.23, 23.04], [0.72, 6.48, 23.02], [2.18, 5.62, 23.16], [0.72, 11.22, 23.29], [0.71, 2.19, 23.54], [2.17, 3.06, 23.58], [2.23, 4.48, 24.43], [0.72, 8.86, 24.64], [0.73, 10.58, 24.93], [2.19, 11.09, 25.67], [0.77, 7.86, 26.05], [2.17, 6.74, 25.77], [2.22, 4.99, 26.05], [0.71, 4.43, 26.63], [5.08, 8.69, 7.05], [3.63, 8.3, 7.63], [3.63, 6.36, 7.91], [5.08, 5.62, 8.33], [3.63, 2.19, 8.35], [5.08, 2.52, 9.02], [5.08, 4.36, 9.39], [3.63, 8.64, 9.47], [3.63, 10.05, 10.32], [5.08, 10.93, 10.52], [5.08, 2.01, 10.78], [3.63, 7.56, 10.77], [5.08, 6.65, 10.89], [5.08, 4.88, 10.99], [3.63, 1.58, 11.58], [3.63, 12.98, 11.8], [5.08, 12.09, 11.87], [3.63, 4.54, 11.84], [3.63, 8.87, 12.06], [5.08, 9.28, 13.02], [5.08, 10.97, 13.21], [3.63, 2.19, 13.21], [3.63, 3.91, 13.42], [5.08, 4.41, 14.23], [5.08, 8.55, 14.58], [3.63, 1.15, 14.59], [5.08, 0.2, 14.62], [5.08, 11.64, 14.8], [3.63, 8.1, 15.42], [3.63, 6.38, 15.6], [5.08, 5.43, 15.63], [3.63, 11.19, 15.64], [3.63, 2.17, 15.99], [5.08, 2.67, 16.79], [5.08, 4.39, 17.01], [3.63, 8.77, 17.01], [3.63, 10.49, 17.22], [5.08, 10.99, 18.03], [5.08, 1.97, 18.38], [3.63, 7.73, 18.39], [5.08, 6.78, 18.41], [5.08, 5.06, 18.6], [3.63, 1.52, 19.21], [3.63, 12.96, 19.4], [5.08, 12.01, 19.43], [3.63, 4.61, 19.44], [3.63, 8.75, 19.78], [5.08, 9.25, 20.59], [5.08, 10.97, 20.8], [3.63, 2.16, 20.8], [3.65, 3.86, 20.98], [5.08, 4.44, 21.7], [5.08, 8.68, 22.22], [3.64, 1.1, 22.17], [5.08, 0.17, 22.22], [5.08, 11.6, 22.42], [3.63, 8.24, 23.06], [3.64, 6.49, 23.02], [5.08, 5.52, 23.03], [3.64, 11.2, 23.28], [3.63, 2.19, 23.52], [5.06, 2.69, 24.49], [5.09, 4.44, 24.32], [3.64, 8.83, 24.69], [3.63, 10.58, 24.92], [5.07, 11.01, 25.79], [3.62, 7.7, 26.01], [5.13, 6.78, 25.93], [5.13, 5.06, 25.88], [3.74, 4.52, 26.76], [5.03, 2.44, 48.63], [0.66, 4.63, 48.61], [2.14, 2.43, 48.95], [2.07, 4.63, 46.79], [3.63, 2.44, 46.72], [4.96, 4.63, 46.66], [5.01, 2.44, 44.63], [0.68, 4.63, 44.63], [2.08, 2.44, 44.68], [2.09, 4.63, 42.6], [3.57, 2.44, 42.6], [4.98, 4.63, 42.6], [5.0, 2.43, 40.55], [0.67, 4.63, 40.54], [2.07, 2.44, 40.54], [2.09, 4.63, 38.49], [3.57, 2.44, 38.49], [4.98, 4.63, 38.49], [5.0, 2.43, 36.43], [0.67, 4.63, 36.43], [2.07, 2.44, 36.43], [2.09, 4.63, 34.38], [3.57, 2.44, 34.38], [4.98, 4.63, 34.38], [5.01, 2.4, 32.28], [0.7, 4.58, 32.37], [2.1, 2.36, 32.28], [2.1, 4.58, 30.36], [3.61, 2.45, 30.19], [4.96, 4.67, 30.36], [4.81, 3.06, 27.82], [0.65, 4.76, 28.48], [1.95, 2.28, 28.27], [5.03, 6.82, 48.63], [0.66, 9.01, 48.61], [2.14, 6.82, 48.95], [2.07, 9.02, 46.79], [3.63, 6.82, 46.72], [4.96, 9.02, 46.66], [5.01, 6.82, 44.63], [0.68, 9.01, 44.63], [2.08, 6.82, 44.68], [2.09, 9.01, 42.6], [3.57, 6.82, 42.6], [4.98, 9.02, 42.6], [5.0, 6.82, 40.55], [0.67, 9.01, 40.54], [2.07, 6.82, 40.54], [2.09, 9.01, 38.49], [3.57, 6.82, 38.49], [4.98, 9.02, 38.49], [5.0, 6.82, 36.43], [0.67, 9.01, 36.43], [2.07, 6.82, 36.43], [2.09, 9.01, 34.38], [3.57, 6.82, 34.38], [4.98, 9.02, 34.38], [5.01, 6.84, 32.38], [0.69, 9.05, 32.35], [2.06, 6.84, 32.35], [2.11, 9.12, 30.31], [3.63, 6.89, 30.43], [5.0, 9.07, 30.31], [4.96, 7.02, 28.26], [0.62, 8.93, 28.21], [2.04, 6.87, 28.59], [5.03, 11.21, 48.63], [0.66, 0.24, 48.61], [2.14, 11.21, 48.95], [2.07, 0.24, 46.79], [3.63, 11.21, 46.72], [4.96, 0.24, 46.66], [5.01, 11.21, 44.63], [0.68, 0.24, 44.63], [2.08, 11.21, 44.68], [2.09, 0.24, 42.6], [3.57, 11.21, 42.6], [4.98, 0.24, 42.6], [5.0, 11.21, 40.55], [0.67, 0.24, 40.54], [2.07, 11.21, 40.54], [2.09, 0.24, 38.49], [3.57, 11.21, 38.49], [4.98, 0.24, 38.49], [5.0, 11.21, 36.43], [0.67, 0.24, 36.43], [2.07, 11.21, 36.43], [2.09, 0.24, 34.38], [3.57, 11.21, 34.38], [4.98, 0.24, 34.38], [4.98, 11.26, 32.26], [0.63, 0.22, 32.28], [2.07, 11.23, 32.33], [2.07, 0.09, 30.16], [3.56, 11.17, 30.21], [4.96, 0.25, 30.06], [5.17, 10.95, 27.89], [0.79, 0.0, 28.22], [2.18, 11.03, 27.9]], "relaxed_positions_A": [[2.18, 8.69, 7.05], [0.72, 8.3, 7.63], [0.72, 6.36, 7.91], [2.18, 5.62, 8.33], [0.72, 2.19, 8.35], [2.18, 2.52, 9.02], [2.17, 4.36, 9.39], [0.72, 8.64, 9.47], [0.73, 10.05, 10.32], [2.18, 10.93, 10.52], [2.18, 2.01, 10.78], [0.73, 7.56, 10.77], [2.18, 6.65, 10.89], [2.18, 4.88, 10.99], [0.72, 1.58, 11.58], [0.72, 12.98, 11.8], [2.18, 12.09, 11.87], [0.73, 4.54, 11.84], [0.73, 8.87, 12.06], [2.18, 9.28, 13.02], [2.18, 10.97, 13.21], [0.73, 2.19, 13.21], [0.73, 3.91, 13.42], [2.18, 4.41, 14.23], [2.18, 8.55, 14.58], [0.73, 1.15, 14.59], [2.18, 0.2, 14.62], [2.18, 11.64, 14.8], [0.73, 8.1, 15.42], [0.73, 6.38, 15.6], [2.18, 5.43, 15.63], [0.73, 11.19, 15.64], [0.73, 2.17, 15.99], [2.18, 2.67, 16.79], [2.18, 4.39, 17.01], [0.73, 8.77, 17.01], [0.73, 10.49, 17.22], [2.18, 10.99, 18.03], [2.18, 1.97, 18.38], [0.73, 7.73, 18.39], [2.18, 6.78, 18.41], [2.18, 5.06, 18.6], [0.73, 1.52, 19.21], [0.73, 12.96, 19.4], [2.18, 12.01, 19.43], [0.73, 4.61, 19.44], [0.73, 8.75, 19.78], [2.18, 9.25, 20.59], [2.18, 10.96, 20.81], [0.72, 2.17, 20.8], [0.7, 3.86, 20.99], [2.17, 4.25, 21.94], [2.18, 8.65, 22.21], [0.71, 1.1, 22.19], [2.18, 0.18, 22.17], [2.18, 11.62, 22.43], [0.72, 8.23, 23.05], [0.71, 6.48, 23.03], [2.18, 5.62, 23.18], [0.73, 11.22, 23.29], [0.71, 2.18, 23.54], [2.17, 3.04, 23.61], [2.23, 4.48, 24.44], [0.72, 8.86, 24.64], [0.74, 10.59, 24.95], [2.22, 11.07, 25.69], [0.74, 7.85, 26.05], [2.15, 6.75, 25.78], [2.2, 5.0, 26.07], [0.7, 4.43, 26.61], [5.08, 8.69, 7.05], [3.63, 8.3, 7.63], [3.63, 6.36, 7.91], [5.08, 5.62, 8.33], [3.63, 2.19, 8.35], [5.08, 2.52, 9.02], [5.08, 4.36, 9.39], [3.63, 8.64, 9.47], [3.63, 10.05, 10.32], [5.08, 10.93, 10.52], [5.08, 2.01, 10.78], [3.63, 7.56, 10.77], [5.08, 6.65, 10.89], [5.08, 4.88, 10.99], [3.63, 1.58, 11.58], [3.63, 12.98, 11.8], [5.08, 12.09, 11.87], [3.63, 4.54, 11.84], [3.63, 8.87, 12.06], [5.08, 9.28, 13.02], [5.08, 10.97, 13.21], [3.63, 2.19, 13.21], [3.63, 3.91, 13.42], [5.08, 4.41, 14.23], [5.08, 8.55, 14.58], [3.63, 1.15, 14.59], [5.08, 0.2, 14.62], [5.08, 11.64, 14.8], [3.63, 8.1, 15.42], [3.63, 6.38, 15.6], [5.08, 5.43, 15.63], [3.63, 11.19, 15.64], [3.63, 2.17, 15.99], [5.08, 2.67, 16.79], [5.08, 4.39, 17.01], [3.63, 8.77, 17.01], [3.63, 10.49, 17.22], [5.08, 10.99, 18.03], [5.08, 1.97, 18.38], [3.63, 7.73, 18.39], [5.08, 6.78, 18.41], [5.08, 5.06, 18.6], [3.63, 1.52, 19.21], [3.63, 12.96, 19.4], [5.08, 12.01, 19.43], [3.63, 4.61, 19.44], [3.63, 8.75, 19.78], [5.08, 9.25, 20.59], [5.09, 10.97, 20.8], [3.63, 2.17, 20.8], [3.65, 3.86, 20.99], [5.08, 4.44, 21.71], [5.08, 8.66, 22.21], [3.64, 1.1, 22.18], [5.08, 0.17, 22.19], [5.09, 11.61, 22.42], [3.64, 8.23, 23.07], [3.64, 6.49, 23.04], [5.08, 5.5, 23.07], [3.64, 11.2, 23.27], [3.62, 2.18, 23.52], [5.05, 2.65, 24.55], [5.06, 4.41, 24.35], [3.65, 8.83, 24.69], [3.66, 10.58, 24.93], [5.08, 11.04, 25.8], [3.61, 7.71, 26.03], [5.11, 6.77, 25.93], [5.11, 5.05, 25.9], [3.71, 4.54, 26.81], [5.03, 2.47, 48.61], [0.67, 4.66, 48.59], [2.15, 2.46, 48.93], [2.08, 4.66, 46.77], [3.64, 2.47, 46.7], [4.97, 4.66, 46.64], [5.01, 2.47, 44.61], [0.68, 4.66, 44.61], [2.09, 2.47, 44.66], [2.1, 4.66, 42.58], [3.58, 2.46, 42.58], [4.98, 4.66, 42.58], [5.0, 2.46, 40.53], [0.67, 4.66, 40.53], [2.08, 2.47, 40.53], [2.1, 4.66, 38.47], [3.58, 2.46, 38.47], [4.98, 4.66, 38.47], [5.0, 2.46, 36.41], [0.67, 4.66, 36.41], [2.08, 2.47, 36.41], [2.1, 4.66, 34.36], [3.58, 2.46, 34.36], [4.98, 4.66, 34.36], [5.0, 2.43, 32.26], [0.7, 4.62, 32.35], [2.1, 2.39, 32.27], [2.11, 4.6, 30.35], [3.59, 2.51, 30.12], [4.97, 4.71, 30.36], [4.77, 3.09, 27.88], [0.68, 4.76, 28.46], [1.88, 2.29, 28.27], [5.03, 6.85, 48.61], [0.67, 9.04, 48.59], [2.15, 6.85, 48.93], [2.08, 9.05, 46.77], [3.64, 6.85, 46.7], [4.97, 9.05, 46.64], [5.01, 6.85, 44.61], [0.68, 9.04, 44.61], [2.09, 6.85, 44.66], [2.1, 9.04, 42.58], [3.58, 6.85, 42.58], [4.98, 9.05, 42.58], [5.0, 6.85, 40.53], [0.67, 9.04, 40.53], [2.08, 6.85, 40.53], [2.1, 9.04, 38.47], [3.58, 6.85, 38.47], [4.98, 9.05, 38.47], [5.0, 6.85, 36.41], [0.67, 9.04, 36.41], [2.08, 6.85, 36.41], [2.1, 9.04, 34.36], [3.58, 6.85, 34.36], [4.98, 9.05, 34.36], [5.0, 6.88, 32.36], [0.69, 9.09, 32.31], [2.06, 6.87, 32.34], [2.09, 9.14, 30.28], [3.6, 6.92, 30.37], [4.97, 9.09, 30.29], [4.96, 7.0, 28.27], [0.56, 8.96, 28.19], [2.01, 6.88, 28.57], [5.03, 11.24, 48.61], [0.67, 0.27, 48.59], [2.15, 11.24, 48.93], [2.08, 0.27, 46.77], [3.64, 11.24, 46.7], [4.97, 0.27, 46.64], [5.01, 11.24, 44.61], [0.68, 0.27, 44.61], [2.09, 11.24, 44.66], [2.1, 0.27, 42.58], [3.58, 11.24, 42.58], [4.98, 0.27, 42.58], [5.0, 11.24, 40.53], [0.67, 0.27, 40.53], [2.08, 11.24, 40.53], [2.1, 0.27, 38.47], [3.58, 11.24, 38.47], [4.98, 0.27, 38.47], [5.0, 11.24, 36.41], [0.67, 0.27, 36.41], [2.08, 11.24, 36.41], [2.1, 0.27, 34.36], [3.58, 11.24, 34.36], [4.98, 0.27, 34.36], [4.97, 11.29, 32.25], [0.61, 0.25, 32.25], [2.07, 11.26, 32.31], [2.02, 0.11, 30.13], [3.53, 11.19, 30.12], [4.91, 0.27, 30.06], [5.2, 11.02, 27.91], [0.78, 0.01, 28.23], [2.13, 11.05, 27.9]], "largest_force_eV_per_A": 0.041}, "notes_on_the_results": {"known_limit": "An outer plane is only partly filled on Si₃N₄(11-20) (which keeps N of a plane of Si₂N₂). Such a face's bare levels may be far from a real surface's, and so may the line-up where the crystals hardly bond. The comparison with measurements didn't count these among its partly filled polar planes. Where a line on other endings gives only their values, their warnings weren't printed. Such an ending may have a field, charge in its bands, next to no gap or rearranged atoms, as about half of those in a test of junctions did. Our DFT code often warns that a k-mesh, which is shifted off Γ, lacks the crystal's symmetry. For 107 bulk crystals with that warning, the HSE06 gaps were within 0.1 eV of VASP's. Its effect on the slabs is untested.", "warnings": ["The slab of Si₃N₄ carries a field, by which its levels are put 0.43 eV higher at the interface than in its middle. The values are less sure for that.", "Alone, the slab of Si₃N₄ has states deep in its gap, as a face that isn't fully reconstructed does. Its bare levels, the dipole and the work may therefore be far from a real surface's.", "Alone, the slab of NbFeSb has states deep in its gap, as a face that isn't fully reconstructed does. Its bare levels, the dipole and the work may therefore be far from a real surface's.", "The joined cell has next to no gap in r²SCAN, so the offsets depend on how the states there are filled."]}, "run_times": ["structure search with the learned potential PET-MAD and D3 (239 atoms): 830 s on 16 vCPUs (AMD EPYC).", "r²SCAN+rVV10 potentials and edges of a bulk crystal in our DFT code, 2 runs (3 to 14 atoms): 3 to 7 s each on 16 vCPUs (AMD EPYC).", "HSE06 band edges of a bulk crystal in our DFT code, 2 runs (3 to 14 atoms): 11 to 12 s each on 16 vCPUs (AMD EPYC).", "r²SCAN+rVV10 relaxation of a slab in our DFT code, 5 runs (99 to 239 atoms): 206 to 2,424 s each on 16 vCPUs (AMD EPYC, Intel Xeon).", "r²SCAN+rVV10 single point of a slab in our DFT code, 5 runs (99 to 239 atoms): 46 to 455 s each on 16 vCPUs (AMD EPYC)."]}